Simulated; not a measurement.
{"formula": "Pb4GdSb3O13", "space_group": "R3m", "property": "effective masses", "method": {"name": "r²SCAN without spin–orbit coupling or phonons, as the bare bands' conductivity masses, averaged over each edge's carriers at 300 K", "program": "The DFT code and BoltzTraP2 26.3.1", "known_error": "We have no test on magnets or on bands as narrow as its holes', whose masses depend strongly on the functional, and whose real carriers often hop as small polarons."}, "notes": ["A carrier's mass is the harmonic mean over directions.", "The distance to the next band is the least at one k-point, among the states within 0.1 eV of the edge.", "A density-of-states mass is that of one band with both spins which would hold as many carriers.", "Spin–orbit coupling on its heavy atoms can change the masses markedly.", "The moments are held in their order, which a real crystal may have lost at 300 K. Another order, even of nearly the same energy, can halve or double a heavy mass.", "Values are capped at 50 mₑ. A heavier mass is only rough, and the interpolation's noise can make it far too light.", "Coordinates of k are in the reciprocal axes of the conventional cell.", "The remaining notes are on the crystal's structure and ground state.", "The gap in r²SCAN is typically 20 to 30% too narrow, by our tests.", "With spin–orbit coupling a gap in r²SCAN is usually too narrow, so it needn't be nearer the real one than the gap without.", "r²SCAN can choose the wrong magnetic order, or give one to a crystal that really has none."], "caution": "The crystal's structure or ground state is in some doubt; see the notes after the results.", "structure": {"cell": {"a": 7.573, "c": 18.729}, "sites": [["Pb", "3a", 0, 0, 0], ["Pb", "9b", 0.1648, 0.8352, 0.83], ["Gd", "3a", 0, 0, 0.4983], ["Sb", "9b", 0.1672, 0.8328, 0.3317], ["O", "3a", 0, 0, 0.8781], ["O", "9b", 0.1309, 0.8691, 0.6789], ["O", "9b", 0.1512, 0.8488, 0.436], ["O", "9b", 0.1869, 0.8131, 0.2289], ["O", "9b", 0.2023, 0.7977, 0.9856]], "relaxed_in": "r²SCAN", "starting_structure": "a guess, made by putting other elements into another crystal's structure, and relaxing or resizing it with learned potentials"}, "values": {"electron_mass_mₑ": 0.37, "electron_masses_by_direction_mₑ": {"in the ab plane": 0.39, "along c": 0.32}, "electron_density_of_states_mass_mₑ": 0.36, "effective_density_of_conduction_states_at_300_K_per_cm3": 5.3e+18, "conduction_bottom_at": "Γ", "distance_to_the_next_conduction_band_of_its_spin_eV": 1.27, "distance_to_the_conduction_bottom_of_the_other_spin_eV": 0.0, "hole_mass_mₑ": 3.4, "hole_masses_by_direction_mₑ": {"in the ab plane": 2.3, "along c": "over 50"}, "hole_density_of_states_mass_mₑ": 6.4, "effective_density_of_valence_states_at_300_K_per_cm3": 4.1e+20, "valence_top_at": "zone-boundary point k = (0, 0.5, 1)", "distance_to_the_next_valence_band_of_its_spin_eV": 0.05, "distance_to_the_valence_top_of_the_other_spin_eV": 0.11}, "ground_state": {"method": "r²SCAN", "program": "dft", "energy_above_hull_meV_per_atom": 0, "magnetic_order": "ferromagnetic", "kind_of_order_is_decided_in_this_method": false}, "notes_on_the_results": {"notes": ["Holes, whose edge lies at the zone-boundary point k = (0, 0.5, 1): 2.29 mₑ in the ab plane and 110 along c, with a harmonic mean of 3.40. Their density-of-states mass, that of one band with both spins which would hold as many carriers as all their valleys do, is 6.44 mₑ. At the edge's own wavevector, the next band of its spin lies 0.17 eV lower. Among the states within 0.1 eV of the edge, that vertical distance falls to about 0.05 eV. The other spin's edge lies about 0.11 eV lower.", "The remaining notes are on the crystal's structure and ground state.", "The magnetic order is undecided, since the lowest states are too close to rank with confidence. The spins lie 7.6 Å or more apart and hardly couple, so they would be paramagnetic at all but the lowest temperatures."]}, "run_times": {"this_property": ["r²SCAN single point with band energies, 6 runs (21 atoms, 128 k-points, spin-polarised): from 15 s (bands at 32 k-points) to 2.6 min (bands at 320 k-points) on 16 vCPUs, summing to 7.5 min.", "BoltzTraP2, band interpolation and Boltzmann transport (21 atoms, 8 bands, 464 irreducible k-points): 14 s on 4 vCPUs (AMD EPYC).", "Together these used 2.0 vCPU-hours."]}}